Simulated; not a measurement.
{"series": "Diffusion of the Si vacancy along grain boundaries of NiSi2 (fluorite)", "what_changes": "the boundary", "about": "These values are gathered from the members' own records, and the series may have further members that aren't given here. A pair of members is compared in the methods that have both. The methods disagree on it if two put it in opposite orders, each by more than any stated margin, and it's otherwise too close to tell if one is within that margin. Signs are counted likewise. A percentage is null where the mean size is within the margin. Agreement between methods doesn't show that they're right.", "quantities": [{"quantity": "migration barrier in the easiest direction, in eV", "methods_and_checks": ["r²SCAN forms and saddles in the DFT code, from a learned potential's search, with the other methods as single points on those structures, scaled to their own lattices. They're at 0 K, with one defect in a small periodic cell. Each migration barrier counts from the lowest state in its own cell, so a boundary that binds the mover can have a higher one than the crystal and still carry more. A migration barrier leaves out the cost of forming the defect. Antisites weren't sought beside a guest, while one of the host's own defects stands for any small group that was found with that atom less or more. Too few measurements could be compared to pass or fail our migration barriers in conducting compounds. The mean error of r²SCAN was 1.56 eV for 3 loosely measured activation energies of guests in films of TiN (205% of their size, with all of ours too high). Such measurements disagree widely, and a film may have open gaps between its grains. "], "members": [{"member": "Σ3 (111)[1-10] symmetric tilt boundary", "r²SCAN": 1.22, "PBEsol": 1.05, "RPBE": 1.04}, {"member": "Σ11 (113)[1-10] symmetric tilt boundary", "r²SCAN": 0.62, "PBEsol": 0.49, "RPBE": 0.5}, {"member": "Σ5 (310)[001] symmetric tilt boundary", "note": "At the boundary its lowest form is Ni on Si, Si on Ni and an empty site of Si, which in r²SCAN is 0.05 eV under the lowest listed one with no antisite.", "r²SCAN": 0.91, "PBEsol": 0.96, "RPBE": 0.76}, {"member": "Σ5 (210)[001] symmetric tilt boundary", "r²SCAN": 0.92, "PBEsol": 0.93, "RPBE": 0.76}], "agreement": {"margin": 0.05, "all methods": {"on_each_member's_sign": {"agree": 4, "disagree": 0}, "on_each_pair's_order": {"agree": 5, "disagree": 0, "too_close_to_tell": 1}}, "PBEsol against r²SCAN": {"on_each_member's_sign": {"agree": 4, "disagree": 0}, "on_each_pair's_order": {"agree": 5, "disagree": 0, "too_close_to_tell": 1}, "mean_difference": -0.06, "mean_absolute_difference_as_percent_of_the_mean_size": 9.8, "mean_absolute_difference_in_changes_between_members_as_percent_of_their_mean_size": 44.2}, "RPBE against r²SCAN": {"on_each_member's_sign": {"agree": 4, "disagree": 0}, "on_each_pair's_order": {"agree": 5, "disagree": 0, "too_close_to_tell": 1}, "mean_difference": -0.152, "mean_absolute_difference_as_percent_of_the_mean_size": 16.6, "mean_absolute_difference_in_changes_between_members_as_percent_of_their_mean_size": 10.5}}}, {"quantity": "segregation energy of the lowest state, in eV (negative where it's bound)", "methods_and_checks": ["r²SCAN forms and saddles in the DFT code, from a learned potential's search, with the other methods as single points on those structures, scaled to their own lattices. They're at 0 K, with one defect in a small periodic cell. Each migration barrier counts from the lowest state in its own cell, so a boundary that binds the mover can have a higher one than the crystal and still carry more. A migration barrier leaves out the cost of forming the defect. Antisites weren't sought beside a guest, while one of the host's own defects stands for any small group that was found with that atom less or more. Too few measurements could be compared to pass or fail our migration barriers in conducting compounds. The mean error of r²SCAN was 1.56 eV for 3 loosely measured activation energies of guests in films of TiN (205% of their size, with all of ours too high). Such measurements disagree widely, and a film may have open gaps between its grains. "], "members": [{"member": "Σ3 (111)[1-10] symmetric tilt boundary", "r²SCAN": 1.07, "PBEsol": 0.85, "RPBE": 0.62}, {"member": "Σ11 (113)[1-10] symmetric tilt boundary", "r²SCAN": -0.31, "PBEsol": -0.47, "RPBE": -0.5}, {"member": "Σ5 (310)[001] symmetric tilt boundary", "note": "At the boundary its lowest form is Ni on Si, Si on Ni and an empty site of Si, which in r²SCAN is 0.05 eV under the lowest listed one with no antisite."}, {"member": "Σ5 (210)[001] symmetric tilt boundary", "r²SCAN": 0.03, "PBEsol": -0.04, "RPBE": -0.12}]}, {"quantity": "migration barrier in the easiest direction less the perfect crystal's, in eV", "methods_and_checks": ["r²SCAN forms and saddles in the DFT code, from a learned potential's search, with the other methods as single points on those structures, scaled to their own lattices. They're at 0 K, with one defect in a small periodic cell. Each migration barrier counts from the lowest state in its own cell, so a boundary that binds the mover can have a higher one than the crystal and still carry more. A migration barrier leaves out the cost of forming the defect. Antisites weren't sought beside a guest, while one of the host's own defects stands for any small group that was found with that atom less or more. Too few measurements could be compared to pass or fail our migration barriers in conducting compounds. The mean error of r²SCAN was 1.56 eV for 3 loosely measured activation energies of guests in films of TiN (205% of their size, with all of ours too high). Such measurements disagree widely, and a film may have open gaps between its grains. "], "members": [{"member": "Σ3 (111)[1-10] symmetric tilt boundary", "r²SCAN": -0.16, "PBEsol": -0.2, "RPBE": -0.16}, {"member": "Σ11 (113)[1-10] symmetric tilt boundary", "r²SCAN": -0.76, "PBEsol": -0.75, "RPBE": -0.7}, {"member": "Σ5 (310)[001] symmetric tilt boundary", "note": "At the boundary its lowest form is Ni on Si, Si on Ni and an empty site of Si, which in r²SCAN is 0.05 eV under the lowest listed one with no antisite.", "r²SCAN": -0.48, "PBEsol": -0.28, "RPBE": -0.44}, {"member": "Σ5 (210)[001] symmetric tilt boundary", "r²SCAN": -0.46, "PBEsol": -0.31, "RPBE": -0.44}], "agreement": {"margin": 0.05, "all methods": {"on_each_member's_sign": {"agree": 4, "disagree": 0}, "on_each_pair's_order": {"agree": 5, "disagree": 0, "too_close_to_tell": 1}}, "PBEsol against r²SCAN": {"on_each_member's_sign": {"agree": 4, "disagree": 0}, "on_each_pair's_order": {"agree": 5, "disagree": 0, "too_close_to_tell": 1}, "mean_difference": 0.08, "mean_absolute_difference_as_percent_of_the_mean_size": 21.5, "mean_absolute_difference_in_changes_between_members_as_percent_of_their_mean_size": 47.3}, "RPBE against r²SCAN": {"on_each_member's_sign": {"agree": 4, "disagree": 0}, "on_each_pair's_order": {"agree": 5, "disagree": 0, "too_close_to_tell": 1}, "mean_difference": 0.03, "mean_absolute_difference_as_percent_of_the_mean_size": 6.5, "mean_absolute_difference_in_changes_between_members_as_percent_of_their_mean_size": 11.0}}}, {"quantity": "activation energy of that mover's dilute flux in the easiest direction less the perfect crystal's, in eV (with the segregation energy counted)", "methods_and_checks": ["r²SCAN forms and saddles in the DFT code, from a learned potential's search, with the other methods as single points on those structures, scaled to their own lattices. They're at 0 K, with one defect in a small periodic cell. Each migration barrier counts from the lowest state in its own cell, so a boundary that binds the mover can have a higher one than the crystal and still carry more. A migration barrier leaves out the cost of forming the defect. Antisites weren't sought beside a guest, while one of the host's own defects stands for any small group that was found with that atom less or more. Too few measurements could be compared to pass or fail our migration barriers in conducting compounds. The mean error of r²SCAN was 1.56 eV for 3 loosely measured activation energies of guests in films of TiN (205% of their size, with all of ours too high). Such measurements disagree widely, and a film may have open gaps between its grains. "], "members": [{"member": "Σ3 (111)[1-10] symmetric tilt boundary", "r²SCAN": 0.9, "PBEsol": 0.65, "RPBE": 0.46}, {"member": "Σ11 (113)[1-10] symmetric tilt boundary", "r²SCAN": -1.08, "PBEsol": -1.22, "RPBE": -1.2}, {"member": "Σ5 (310)[001] symmetric tilt boundary", "note": "At the boundary its lowest form is Ni on Si, Si on Ni and an empty site of Si, which in r²SCAN is 0.05 eV under the lowest listed one with no antisite."}, {"member": "Σ5 (210)[001] symmetric tilt boundary", "r²SCAN": -0.43, "RPBE": -0.56}]}]}